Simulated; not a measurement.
{"material": "amorphous Al₂₉Si₂₈Y₂₆Ta₁₇ oxide", "family": "silicate, aluminate and oxynitride glasses", "design": {"Al": 29, "Mg": 0, "Sr": 0, "La": 0, "Y": 26, "Sc": 0, "Ta": 17, "Ti": 0, "nitrogen": 0}, "nominal_atomic_percent": {"Al": 10.32, "Si": 9.96, "Y": 9.25, "Ta": 6.05, "O": 64.41}, "method": "One small cell of this glass, which a learned potential quenched from the melt. r²SCAN in the DFT code relaxed the atoms without spin, in a cell whose volume the potential had set, and HSE06 was run on the result. A gap lies between a cell's highest filled and lowest empty levels at Γ, so tail and defect states count. The formation energy is from the elements' crystals and O₂ and N₂ molecules, with no correction. The quench is many orders of magnitude faster than any real melt's, and the glass has no hydrogen or pores, so a deposited film may be denser or lighter. This composition may crystallise or unmix when it is really melted.", "check_against_measurements": "None of these values has been checked against measurements.", "atoms_in_the_cell": {"Al": 8, "O": 51, "Si": 8, "Ta": 5, "Y": 7}, "shows_crystalline_order": false, "formation_energy_ev_per_atom": -3.219, "r2scan_gap_ev": 4.444, "hse06_gap_ev": 5.594, "relaxation": {"converged": true, "steps": 13, "energy_change_ev": -0.239, "largest_force_left_ev_per_angstrom": 0.054}, "structure_from_the_learned_potential": {"cubic_cell_side_angstrom": 10.182, "positions_angstrom": {"Al": [[9.968, 3.607, 6.54], [7.348, 7.645, 4.49], [2.819, 5.06, 6.124], [9.609, 9.277, 3.187], [9.075, 1.932, 2.178], [5.929, 6.528, 0.794], [2.295, 9.243, 2.618], [0.414, 5.386, 9.33]], "O": [[0.057, 2.601, 4.924], [6.172, 3.702, 3.998], [8.861, 0.672, 3.427], [8.528, 8.726, 8.123], [5.291, 5.78, 2.278], [5.918, 0.689, 4.269], [2.67, 6.847, 6.043], [0.976, 8.717, 6.88], [4.834, 7.415, 10.025], [4.756, 5.388, 5.806], [5.777, 8.174, 3.819], [2.404, 4.699, 2.009], [7.489, 2.523, 1.669], [3.288, 8.38, 8.116], [9.933, 8.763, 1.488], [1.285, 6.526, 8.302], [7.485, 7.336, 0.968], [2.273, 2.214, 3.548], [0.436, 5.722, 3.128], [0.226, 3.057, 2.266], [5.661, 2.74, 6.237], [7.946, 5.129, 2.482], [0.978, 2.482, 7.408], [6.363, 4.851, 0.242], [9.59, 0.467, 6.671], [8.187, 3.417, 6.137], [5.088, 10.003, 9.293], [9.342, 0.942, 0.702], [1.451, 3.943, 9.645], [3.38, 1.15, 6.057], [0.701, 6.414, 0.748], [7.623, 8.867, 5.684], [3.847, 9.809, 3.122], [4.663, 2.87, 1.927], [1.753, 0.153, 1.252], [1.048, 9.484, 3.849], [0.945, 4.729, 5.718], [8.717, 7.773, 3.41], [3.004, 4.472, 4.428], [7.255, 6.043, 5.06], [6.221, 9.916, 1.823], [3.077, 2.069, 9.205], [7.071, 2.544, 9.12], [6.715, 5.134, 7.746], [8.951, 5.291, 0.042], [9.482, 4.472, 8.084], [5.922, 8.119, 7.702], [3.12, 4.024, 7.492], [6.788, 0.422, 7.356], [0.464, 9.744, 9.145], [2.504, 7.413, 2.535]], "Si": [[1.634, 6.102, 2.037], [7.169, 9.031, 7.223], [2.117, 3.119, 8.384], [0.315, 9.967, 0.538], [4.75, 8.469, 8.83], [5.477, 9.707, 3.214], [9.946, 9.462, 7.706], [2.07, 7.568, 7.379]], "Ta": [[6.48, 4.543, 5.892], [8.943, 6.474, 1.748], [1.159, 3.846, 3.868], [6.23, 3.944, 2.116], [7.706, 4.287, 9.036]], "Y": [[7.756, 1.296, 5.464], [7.006, 0.658, 0.139], [4.351, 2.298, 4.389], [4.19, 6.527, 3.996], [4.712, 1.48, 7.731], [1.345, 0.852, 5.5], [2.494, 2.61, 1.216]]}}, "structure_relaxed_by_dft": {"cubic_cell_side_angstrom": 10.182, "positions_angstrom": {"Al": [[9.969, 3.598, 6.552], [7.279, 7.699, 4.418], [2.801, 5.019, 6.201], [9.637, 9.259, 3.182], [9.107, 1.933, 2.19], [5.929, 6.519, 0.796], [2.343, 9.235, 2.587], [0.444, 5.38, 9.381]], "O": [[0.035, 2.646, 4.919], [6.141, 3.748, 3.981], [8.901, 0.663, 3.445], [8.479, 8.743, 8.117], [5.314, 5.742, 2.27], [5.963, 0.734, 4.197], [2.732, 6.827, 6.106], [0.949, 8.665, 6.897], [4.837, 7.44, 10.049], [4.693, 5.227, 5.999], [5.726, 8.263, 3.727], [2.463, 4.688, 2.027], [7.505, 2.521, 1.686], [3.257, 8.415, 8.164], [9.926, 8.757, 1.47], [1.329, 6.476, 8.325], [7.482, 7.307, 1.029], [2.256, 2.229, 3.597], [0.523, 5.747, 3.182], [0.256, 3.058, 2.274], [5.689, 2.724, 6.21], [8.034, 5.094, 2.498], [0.93, 2.435, 7.414], [6.422, 4.853, 0.241], [9.564, 0.425, 6.625], [8.181, 3.489, 6.116], [5.094, 10.036, 9.279], [9.355, 0.96, 0.687], [1.419, 3.895, 9.679], [3.379, 1.126, 6.036], [0.764, 6.395, 0.787], [7.567, 8.842, 5.677], [3.857, 9.976, 3.024], [4.674, 2.85, 1.894], [1.742, 0.149, 1.23], [1.092, 9.461, 3.818], [0.984, 4.697, 5.773], [8.717, 7.769, 3.436], [3.018, 4.477, 4.471], [6.799, 6.126, 4.9], [6.263, 9.956, 1.752], [2.983, 1.977, 9.228], [7.129, 2.594, 9.061], [6.825, 5.238, 7.694], [8.971, 5.362, 0.03], [9.517, 4.449, 8.115], [5.88, 8.128, 7.703], [3.084, 3.908, 7.529], [6.756, 0.434, 7.321], [0.43, 9.735, 9.128], [2.608, 7.41, 2.534]], "Si": [[1.71, 6.104, 2.072], [7.118, 9.039, 7.21], [2.05, 3.046, 8.42], [0.307, 9.963, 0.528], [4.735, 8.499, 8.855], [5.477, 9.788, 3.125], [9.914, 9.441, 7.687], [2.08, 7.553, 7.409]], "Ta": [[6.45, 4.52, 5.915], [8.957, 6.443, 1.759], [1.178, 3.884, 3.898], [6.207, 3.913, 2.101], [7.748, 4.333, 9.0]], "Y": [[7.731, 1.319, 5.474], [7.035, 0.708, 0.078], [4.336, 2.275, 4.363], [4.389, 6.423, 4.14], [4.64, 1.502, 7.715], [1.322, 0.87, 5.447], [2.436, 2.606, 1.219]]}}, "run_times": ["a learned potential's quench at 7 K/ps in LAMMPS, 4 melts to a run, 4 runs (399 atoms): 3,452 to 3,499 s each on 4 vCPUs (AMD EPYC).", "a learned potential's quench of 6 small cells in LAMMPS (79 atoms): 179 s on 4 vCPUs (AMD EPYC).", "r²SCAN relaxation, 6 runs (78 to 81 atoms): 32 to 121 s each on 16 vCPUs (AMD EPYC, Intel Xeon).", "r²SCAN single point, 6 runs (78 to 81 atoms): 6 to 10 s each on 16 vCPUs (AMD EPYC).", "HSE06 single point, 6 runs (78 to 81 atoms): 15 to 25 s each on 16 vCPUs (AMD EPYC, Intel Xeon)."]}